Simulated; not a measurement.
{"material": "P6₃/mmc PtSb(10-10) on Pm-3m BaZrO₃(100)", "family": "metals on semiconductors and insulators", "design": {"substrate": "BaZrO3", "film": "PtSb", "fit": 1}, "method": "One abrupt interface between two stoichiometric slabs in vacuum, at 0 K, with the film strained to the substrate. Indices are on the axes of each space group's standard setting. Each crystal was relaxed beforehand in r²SCAN+rVV10 in VASP. The learned potential PET-MAD ranked its faces and endings, and with D3 chose the arrangement, and but for magnetic metals and some other magnets set the film's thinning and inner displacements and each slab's far face, which DFT holds as they are. r²SCAN+rVV10 in our DFT code (PAW, 480 eV, dipole correction) relaxed up to 6 Å on each side of the interface, and the same atoms of each slab alone, for up to three pairs of endings. The values are those of the pair with the highest work of separation less the cost of its two cuts, which is the potential's less what the bare slabs gain in DFT. Band edges are those of the unstrained bulk crystals in HSE06, plus any spin–orbit shift from r²SCAN in VASP, lined up by the atoms' potentials in each slab's middle, and followed to the interface along any field there.", "check_against_measurements": {"summary": "The barriers were compared with published measurements on 249 pairs, whatever face was measured and with a pair's two barriers related by its measured gap, and were 0.45 eV off for electrons and 0.53 for holes (root mean square), with the largest misses on wide gaps. Their differences between two substrates under one metal beat predicting none, though for electrons only narrowly without the gaps of over 5 eV, but those between two metals on one substrate didn't: they were 0.44 eV off against 0.38, though 70% of those measured at 0.2 eV or more had the right sign. The works were compared with those of 62 pairs, mostly from liquid drops on ceramics or glass and then raised by 28% (the median by which the solid metals' calculated surface energies exceed their liquids' measured surface tensions), and were 0.76 J/m² too high on average, most of all on nitrides, SiC and diamond, and their differences were worse than predicting none (1.04 against 0.54 J/m²). The dipole is unchecked. Where two metals' barriers were calculated to differ by 0.65 eV or more, the measured difference was typically a third of that, so a ranking of metals is the calculation's, and may not hold in real contacts. The 25 electron barriers that were calculated at 0.6 eV or less, with 1.5 eV or more for holes, were 0.5 eV too low on average. About a fifth of the library was added after this comparison: most of its magnets, ordered alloys and semimetals, every crystal of over 24 atoms, and those with Pr, Nd or a noble gas. Eleven electron barriers with those metals, seven of them Cr's, were then 0.77 eV off, or 0.43 without Cr on BN, which was 2.2 eV too low. Three more were stopped unfinished.", "properties": {"electron barrier": {"bar": "missed, with an error in a change of substrate of 0.63 eV, against a bar of 0.40 and 1.31 for predicting no change", "least_change_taken_as_resolved": "0.65 eV"}, "hole barrier": {"bar": "missed, with an error in a change of substrate of 0.80 eV, against a bar of 0.40 and 1.71 for predicting no change", "least_change_taken_as_resolved": "0.8 eV"}}, "failed": {"a barrier's change between two metals on one substrate": "an error of 0.44 eV, against a bar of 0.40 and 0.38 for predicting no change", "work of separation": "an error in a change of 1.04 J/m², against a bar of 0.45 and 0.54 for predicting no change"}}, "known_limit": "Against measurements of liquid metals on crystals with a gap, this method's works of separation did worse than predicting no change. They are those of ideal, clean faces, and can be many times the measured ones, above all on diamond, SiC and nitrides.", "warnings": ["Nothing tests how far the two crystals would react in time, or whether this interface could be grown. Other faces, endings or oxygen contents can give very different values."], "substrate": {"formula": "BaZrO3", "space_group": "Pm-3m", "lattice_lengths_A": [4.195, 4.195, 4.195], "face": "(100)", "cells_in_the_ending": 1, "outer_planes_before_relaxing": "BaO, ZrO₂ at 2.1 Å", "on_the_relaxed_bare_face": "each element's outermost atom lies at a depth of 0.0 Å for O, 0.1 Å for Ba and 2.0 Å for Zr", "hse06_gap_eV": 4.68, "r2scan_rvv10_gap_without_spin_orbit_coupling_eV": 3.74, "spin_orbit_coupling_included": true, "bare_ionisation_energy_eV": 4.86, "bare_electron_affinity_eV": 0.19}, "film": {"formula": "PtSb", "space_group": "P6_3/mmc", "lattice_lengths_A": [4.16, 4.16, 5.52], "face": "(10-10)", "cells_in_the_ending": 1, "outer_planes_before_relaxing": "Sb, Pt₂ at 1.2 Å, Sb at 2.4 Å", "on_the_relaxed_bare_face": "each element's outermost atom lies at a depth of 0.0 Å for Sb and 1.2 Å for Pt", "note": "The lattice lengths are the unstrained crystal's, and the bare levels the strained film's.", "bare_work_function_eV": 4.67}, "fit": "3 cells of PtSb(10-10) on 4 of BaZrO₃(100), with [1-210] along [010], in 70.4 Å² and 148 atoms; the film is strained by +1.3% and +0.8% in the plane and −1.1% along its normal", "values": {"electron_barrier_eV": 1.53, "hole_barrier_eV": 3.15, "work_of_separation_J_per_m2": 0.75, "shortest_distance_across_A": 2.12, "interface_dipole_eV": 2.95}, "standard_errors": {}, "definitions": {"electron_barrier_eV": "The substrate's conduction edge less the Fermi level.", "hole_barrier_eV": "The Fermi level less the substrate's valence edge.", "work_of_separation_J_per_m2": "The energy to part the interface into two relaxed slabs, with the film still strained.", "shortest_distance_across_A": "The shortest distance between an atom of the substrate and one of the film.", "interface_dipole_eV": "How far joining raises the film's levels against the substrate's, from where a common vacuum level puts them."}, "search": ["the learned potential PET-MAD, with D3's dispersion, relaxed 32 placings of 2 pairs of endings, and has a work of separation of 0.93 J/m² for this one", "BaZrO₃ ends, before relaxing and in one cell of its face, in BaO, ZrO₂ at 2.1 Å", "PtSb ends, before relaxing and in one cell of its face, in Sb, Pt₂ at 1.2 Å, Sb at 2.4 Å"], "other_endings": ["in the same DFT with BaZrO₃ ending in ZrO₂, BaO at 2.1 Å, which ranks 0.16 J/m² behind: electron barrier 1.78 eV, hole barrier 2.90 eV, dipole +1.13 eV and work of separation 0.58 J/m², with a bare ionisation energy of 6.45 eV for BaZrO₃ and Sb–O nearest across (its joined cell's furthest atom, of Sb, moved 0.35 Å)"], "bonding": "shortest distance across 2.12 Å (Sb–O, the film's atom first); contacts within 1.17 times their covalent radii and 0.7 Å of both atoms' shortest: Sb–O 2.8 per nm² at 2.12 Å, Sb–Ba 2.8 per nm² at 3.42–3.43 Å, Pt–Ba 8.5 per nm² at 3.45–3.98 Å", "structure": {"cell_A": [[4.195, 0.0, 0.0], [0.0, 16.779, 0.0], [0.0, 0.0, 48.0]], "symbols": "Zr O O Ba O Zr O O Ba O Zr O O Ba O Zr O O Ba O Zr O O Ba O Zr O O Ba O Zr O O Ba O Zr O O Ba O Zr O O Ba O Zr O O Ba O Zr O O Ba O Zr O O Ba O Zr O O Ba O Zr O O Ba O Zr O O Ba O Zr O O Ba O Zr O O Ba O Zr O O Ba O Zr O O Ba O Zr O O Ba O Sb Pt Pt Sb Sb Pt Pt Sb Sb Pt Pt Sb Sb Pt Pt Sb Sb Pt Pt Sb Sb Pt Pt Sb Sb Pt Pt Sb Sb Pt Pt Sb Sb Pt Pt Sb Sb Pt Pt Sb Sb Pt Pt Sb Sb Pt Pt Sb", "substrate_atoms": 100, "positions_from_the_learned_potential_A": [[2.1, 2.09, 7.13], [0.0, 2.09, 7.1], [2.1, 16.78, 7.1], [4.19, 16.78, 9.03], [2.1, 2.1, 9.11], [2.1, 2.1, 11.23], [0.0, 2.09, 11.22], [2.1, 16.78, 11.22], [0.0, 0.0, 13.3], [2.1, 2.1, 13.3], [2.1, 2.1, 15.4], [0.0, 2.1, 15.4], [2.1, 0.0, 15.4], [0.0, 0.0, 17.5], [2.1, 2.1, 17.5], [2.1, 2.1, 19.6], [0.0, 2.1, 19.6], [2.1, 0.0, 19.6], [4.19, 0.0, 21.72], [2.1, 2.01, 21.77], [2.1, 2.13, 23.85], [0.0, 2.06, 23.92], [2.1, 0.0, 24.09], [4.19, 0.0, 25.92], [2.1, 2.27, 26.06], [2.1, 6.29, 7.13], [0.0, 6.29, 7.1], [2.1, 4.19, 7.1], [4.19, 4.19, 9.03], [2.1, 6.29, 9.11], [2.1, 6.29, 11.23], [0.0, 6.29, 11.22], [2.1, 4.19, 11.22], [0.0, 4.19, 13.3], [2.1, 6.29, 13.3], [2.1, 6.29, 15.4], [0.0, 6.29, 15.4], [2.1, 4.19, 15.4], [0.0, 4.19, 17.5], [2.1, 6.29, 17.5], [2.1, 6.29, 19.6], [0.0, 6.29, 19.6], [2.1, 4.19, 19.6], [0.0, 4.23, 21.67], [2.1, 6.24, 21.64], [2.1, 6.31, 23.75], [0.0, 6.29, 23.7], [2.1, 4.17, 23.74], [0.0, 4.51, 25.83], [2.09, 6.26, 25.75], [2.1, 10.48, 7.13], [0.0, 10.48, 7.1], [2.1, 8.39, 7.1], [4.19, 8.39, 9.03], [2.1, 10.49, 9.11], [2.1, 10.49, 11.23], [0.0, 10.48, 11.22], [2.1, 8.39, 11.22], [0.0, 8.39, 13.3], [2.1, 10.49, 13.3], [2.1, 10.49, 15.4], [0.0, 10.49, 15.4], [2.1, 8.39, 15.4], [0.0, 8.39, 17.5], [2.1, 10.49, 17.5], [2.1, 10.49, 19.6], [0.0, 10.49, 19.6], [2.1, 8.39, 19.6], [0.0, 8.39, 21.63], [2.1, 10.54, 21.64], [2.1, 10.47, 23.76], [0.0, 10.48, 23.7], [2.1, 8.39, 23.68], [0.01, 8.4, 25.7], [2.1, 10.53, 25.75], [2.1, 14.68, 7.13], [0.0, 14.68, 7.1], [2.1, 12.58, 7.1], [4.19, 12.58, 9.03], [2.1, 14.68, 9.11], [2.1, 14.68, 11.23], [0.0, 14.68, 11.22], [2.1, 12.58, 11.22], [0.0, 12.58, 13.3], [2.1, 14.68, 13.3], [2.1, 14.68, 15.4], [0.0, 14.68, 15.4], [2.1, 12.58, 15.4], [0.0, 12.58, 17.5], [2.1, 14.68, 17.5], [2.1, 14.68, 19.6], [0.0, 14.68, 19.6], [2.1, 12.58, 19.6], [0.0, 12.55, 21.67], [2.1, 14.77, 21.77], [2.1, 14.65, 23.85], [0.0, 14.72, 23.92], [2.1, 12.61, 23.75], [0.0, 12.28, 25.82], [2.1, 14.52, 26.06], [0.0, 16.77, 40.9], [2.1, 1.37, 39.71], [2.1, 15.38, 39.71], [0.0, 13.97, 38.71], [2.1, 16.77, 37.4], [0.0, 1.4, 36.27], [0.0, 15.37, 36.27], [2.1, 13.97, 35.11], [0.0, 16.77, 33.89], [2.1, 1.39, 32.75], [2.1, 15.38, 32.75], [0.0, 13.98, 31.58], [2.1, 16.77, 30.36], [0.0, 1.35, 29.18], [0.0, 15.41, 29.18], [2.1, 14.14, 28.11], [0.0, 11.18, 40.9], [2.1, 12.56, 39.71], [2.1, 9.79, 39.71], [0.0, 8.38, 38.71], [2.1, 11.18, 37.4], [0.0, 12.58, 36.27], [0.0, 9.77, 36.27], [2.1, 8.38, 35.11], [0.0, 11.18, 33.89], [2.1, 12.58, 32.72], [2.1, 9.79, 32.74], [0.0, 8.38, 31.64], [2.1, 11.25, 30.3], [0.0, 12.59, 29.11], [0.0, 9.82, 29.34], [2.1, 8.38, 28.38], [0.0, 5.58, 40.9], [2.1, 6.97, 39.71], [2.1, 4.19, 39.71], [0.0, 2.78, 38.71], [2.1, 5.58, 37.4], [0.0, 6.99, 36.27], [0.0, 4.18, 36.27], [2.1, 2.79, 35.11], [0.0, 5.58, 33.89], [2.1, 6.97, 32.74], [2.1, 4.18, 32.72], [0.0, 2.78, 31.58], [2.1, 5.51, 30.3], [0.0, 6.94, 29.33], [0.0, 4.16, 29.11], [2.1, 2.63, 28.11]], "relaxed_positions_A": [[2.1, 2.09, 7.13], [0.0, 2.09, 7.1], [2.1, 16.78, 7.1], [4.19, 16.78, 9.03], [2.1, 2.1, 9.11], [2.1, 2.1, 11.23], [0.0, 2.09, 11.22], [2.1, 16.78, 11.22], [0.0, 0.0, 13.3], [2.1, 2.1, 13.3], [2.1, 2.1, 15.4], [0.0, 2.1, 15.4], [2.1, 0.0, 15.4], [0.0, 0.0, 17.5], [2.1, 2.1, 17.5], [2.1, 2.1, 19.6], [0.0, 2.1, 19.6], [2.1, 0.0, 19.6], [4.19, 0.0, 21.73], [2.1, 2.03, 21.75], [2.1, 2.12, 23.85], [0.0, 2.08, 23.89], [2.1, -0.0, 24.01], [4.2, -0.0, 25.9], [2.1, 2.2, 26.04], [2.1, 6.29, 7.13], [0.0, 6.29, 7.1], [2.1, 4.19, 7.1], [4.19, 4.19, 9.03], [2.1, 6.29, 9.11], [2.1, 6.29, 11.23], [0.0, 6.29, 11.22], [2.1, 4.19, 11.22], [0.0, 4.19, 13.3], [2.1, 6.29, 13.3], [2.1, 6.29, 15.4], [0.0, 6.29, 15.4], [2.1, 4.19, 15.4], [0.0, 4.19, 17.5], [2.1, 6.29, 17.5], [2.1, 6.29, 19.6], [0.0, 6.29, 19.6], [2.1, 4.19, 19.6], [0.0, 4.21, 21.68], [2.1, 6.25, 21.64], [2.1, 6.31, 23.76], [0.0, 6.31, 23.7], [2.1, 4.18, 23.74], [0.0, 4.49, 25.83], [2.1, 6.26, 25.75], [2.1, 10.48, 7.13], [0.0, 10.48, 7.1], [2.1, 8.39, 7.1], [4.19, 8.39, 9.03], [2.1, 10.49, 9.11], [2.1, 10.49, 11.23], [0.0, 10.48, 11.22], [2.1, 8.39, 11.22], [0.0, 8.39, 13.3], [2.1, 10.49, 13.3], [2.1, 10.49, 15.4], [0.0, 10.49, 15.4], [2.1, 8.39, 15.4], [0.0, 8.39, 17.5], [2.1, 10.49, 17.5], [2.1, 10.49, 19.6], [0.0, 10.49, 19.6], [2.1, 8.39, 19.6], [0.0, 8.39, 21.64], [2.1, 10.53, 21.64], [2.1, 10.47, 23.76], [0.0, 10.47, 23.7], [2.1, 8.39, 23.68], [0.0, 8.39, 25.7], [2.1, 10.52, 25.75], [2.1, 14.68, 7.13], [0.0, 14.68, 7.1], [2.1, 12.58, 7.1], [4.19, 12.58, 9.03], [2.1, 14.68, 9.11], [2.1, 14.68, 11.23], [0.0, 14.68, 11.22], [2.1, 12.58, 11.22], [0.0, 12.58, 13.3], [2.1, 14.68, 13.3], [2.1, 14.68, 15.4], [0.0, 14.68, 15.4], [2.1, 12.58, 15.4], [0.0, 12.58, 17.5], [2.1, 14.68, 17.5], [2.1, 14.68, 19.6], [0.0, 14.68, 19.6], [2.1, 12.58, 19.6], [0.0, 12.57, 21.68], [2.1, 14.75, 21.75], [2.1, 14.66, 23.85], [0.0, 14.7, 23.89], [2.1, 12.6, 23.74], [0.0, 12.29, 25.83], [2.1, 14.57, 26.04], [0.0, 16.77, 40.99], [2.1, 1.37, 39.8], [2.09, 15.38, 39.8], [0.0, 13.97, 38.8], [2.1, 16.77, 37.49], [-0.0, 1.4, 36.36], [0.0, 15.37, 36.36], [2.1, 13.98, 35.2], [0.0, 16.77, 33.98], [2.1, 1.39, 32.82], [2.1, 15.37, 32.82], [0.0, 13.99, 31.65], [2.1, 16.77, 30.42], [0.0, 1.36, 29.23], [0.0, 15.4, 29.24], [2.1, 14.15, 28.12], [0.0, 11.18, 40.99], [2.1, 12.56, 39.8], [2.09, 9.79, 39.8], [0.0, 8.38, 38.8], [2.1, 11.18, 37.49], [-0.0, 12.58, 36.36], [0.0, 9.78, 36.36], [2.1, 8.38, 35.2], [0.0, 11.18, 33.98], [2.1, 12.58, 32.81], [2.1, 9.79, 32.82], [0.0, 8.38, 31.74], [2.1, 11.23, 30.39], [0.0, 12.61, 29.26], [0.0, 9.81, 29.41], [2.1, 8.38, 28.41], [0.0, 5.58, 40.99], [2.1, 6.97, 39.8], [2.09, 4.2, 39.8], [0.0, 2.79, 38.8], [2.1, 5.58, 37.49], [-0.0, 6.99, 36.36], [0.0, 4.18, 36.36], [2.1, 2.79, 35.2], [0.0, 5.59, 33.98], [2.1, 6.97, 32.82], [2.1, 4.19, 32.82], [0.0, 2.77, 31.65], [2.1, 5.54, 30.39], [0.0, 6.95, 29.41], [0.0, 4.15, 29.26], [2.1, 2.62, 28.12]], "largest_force_eV_per_A": 0.034}, "run_times": ["structure search with the learned potential PET-MAD and D3 (148 atoms): 381 s on 16 vCPUs (AMD EPYC).", "r²SCAN+rVV10 potentials and edges of a bulk crystal in our DFT code (5 atoms): 5 s on 16 vCPUs (AMD EPYC).", "HSE06 band edges of a bulk crystal in our DFT code (5 atoms): 5 s on 16 vCPUs (AMD EPYC).", "r²SCAN+rVV10 relaxation of a slab in our DFT code, 5 runs (48 to 148 atoms): 32 to 1,091 s each on 16 vCPUs (AMD EPYC, Intel Xeon).", "r²SCAN+rVV10 single point of a slab in our DFT code, 5 runs (48 to 148 atoms): 32 to 472 s each on 16 vCPUs (AMD EPYC)."]}